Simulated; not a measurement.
{"property": "wetting of a surface by a metal: the energies of its first pseudomorphic layers", "metal": "Os", "substrate": "Cu(111)", "series": ["Whole layers on Cu(111), by the metal", "Whole layers of Os, by the substrate"], "slab": "The slab was cut from the bulk crystal, and its lowest 2 atoms are held. Its cell has 8 atoms.", "method": "Plane-wave PAW DFT, with a dipole correction, a 19×19 k-mesh and 0.15 eV of Gaussian smearing, from which the energies are extrapolated to none. r²SCAN+rVV10 (cutoff 570 eV) chose the structures. PBEsol (420 eV), rev-vdW-DF2 (420 eV) and RPBE (420 eV) relaxed those again wherever they give a value, with no wider search. Each of these has its own lattice constant. In the DFT code each final energy had a search for lower electronic states with collinear spins, which doesn't try every magnetic order. There is no spin–orbit, zero-point or thermal term, and no vibrations were calculated. The free atom is in each method's lowest state, which needn't be the real atom's.", "search": "Each layer has one atom in the face's smallest cell. It was relaxed from each deep hollow of the best stack so far. Each method then relaxed the best again from a shifted start with no symmetry, while the other places may be saddles. The buried layer began as the first, with its atom and the substrate's top one swapped. The face's smallest cell allows nothing with a longer period, such as a slightly denser or looser layer, a dislocation, a ripple, or an alloy or antiferromagnetic order within a layer, any of which could lie lower. The clean face is unreconstructed too, which favours wetting where the real one reconstructs.", "definitions": "A layer's energy is the best stack's with it less the best without it, for each atom, over the unstrained bulk metal. If the first is negative, a whole layer is lower than large islands on this bare surface, so the metal wets it in equilibrium. If it's positive, this pseudomorphic layer alone doesn't wet.", "known_errors": "This method missed our own mark against measurements. In r²SCAN+rVV10 the first layer's sign gave the observed growth in 29 of 35 pairs, and wrongly said 'wets' in 1 and 'does not wet' in 5, while guessing that metals alone are wetted gets 29. Most of the latter misses are cobalt's. Real growth needn't be in equilibrium, and no nitride or carbide was among those pairs. On twelve of their own faces, metals' layers, which should be zero, were within 0.04 eV of it (about 1% of their cohesive energies). The smallest cell can hold a layer that isn't stable. Growing a stack layer by layer can miss a lower one. ", "layers'_energies_over_the_bulk_metal_eV": {"layer 1": {"r²SCAN+rVV10": 1.16, "PBEsol": 1.13, "rev-vdW-DF2": 1.1, "RPBE": 1.0}, "layer 2": {"r²SCAN+rVV10": 0.7, "PBEsol": 0.63, "rev-vdW-DF2": 0.52, "RPBE": 0.33}, "layer 3": {"r²SCAN+rVV10": 0.78, "PBEsol": 0.72, "rev-vdW-DF2": 0.57, "RPBE": 0.35}}, "agreement_on_the_sign": {"layer 1": "all 4 methods agree", "layer 2": "all 4 methods agree", "layer 3": "all 4 methods agree"}, "first_layer's_change_of_the_surface_energy_J_per_m2": {"r²SCAN+rVV10": 3.37, "PBEsol": 3.28, "rev-vdW-DF2": 3.12, "RPBE": 2.75}, "first_layer's_binding_against_free_atoms_eV": {"r²SCAN+rVV10": 7.41, "PBEsol": 8.33, "rev-vdW-DF2": 7.61, "RPBE": 6.59}, "first_layer_buried_under_the_substrate's_top_layer_over_lying_on_it_eV": {"r²SCAN+rVV10": 0.04, "PBEsol": 0.02, "rev-vdW-DF2": -0.02, "RPBE": -0.04}, "free_atom's_unpaired_electrons": {"r²SCAN+rVV10": 4.0, "PBEsol": 4.0, "rev-vdW-DF2": 4.0, "RPBE": 4.0}, "bulk_metal_cohesive_energy_eV": {"r²SCAN+rVV10": 8.56, "PBEsol": 9.46, "rev-vdW-DF2": 8.71, "RPBE": 7.59}, "in_r²SCAN+rVV10": {"surface_cell_ang": [[2.518, 0.0], [1.259, 2.18]], "bulk_metal": "hcp, with a = 2.731 Å and c = 4.309 Å", "principal_strains_of_the_layers_percent": {"against its own hcp (0001)": [-7.8, -7.8]}, "clean_slab": {"work_function_eV": 4.95}, "with 1 layer": {"neighbours_beneath_from_the_first_layer_up": ["3 Cu at 2.63 Å, and straight above Cu at a depth of 6.32 Å"], "top_layer's_other_places_over_this_one_eV": {"3 Cu at 2.64 Å, and straight above Cu at a depth of 4.26 Å": 0.0}, "bader_charges_from_the_first_layer_up_e": [-0.12], "Hirshfeld_moments_from_the_first_layer_up_muB": [0.0], "top_layer's_d_band_centre_within_-10_to_8_eV_of_the_Fermi_level_eV": -1.97, "work_function_eV": 5.85, "atoms_ang": ["Cu 1.259 0.727 2.000", "Cu 2.518 1.454 4.056", "Cu 0.000 0.002 6.107", "Cu 1.260 0.731 8.166", "Cu 2.519 1.460 10.222", "Cu 0.001 0.008 12.283", "Cu 1.260 0.737 14.341", "Cu 2.519 1.465 16.404", "Os 3.778 2.192 18.601"]}, "with 2 layers": {"neighbours_beneath_from_the_first_layer_up": ["3 Cu at 2.67 Å, and straight above Cu at a depth of 6.35 Å", "3 Os at 2.64 Å, and straight above Cu at a depth of 4.44 Å"], "top_layer's_other_places_over_this_one_eV": {"3 Os at 2.64 Å, and straight above Cu at a depth of 6.50 Å": 0.03}, "bader_charges_from_the_first_layer_up_e": [-0.02, -0.03], "Hirshfeld_moments_from_the_first_layer_up_muB": [0.0, 0.0], "top_layer's_d_band_centre_within_-10_to_8_eV_of_the_Fermi_level_eV": -2.31, "work_function_eV": 5.22, "atoms_ang": ["Cu 1.259 0.727 2.000", "Cu 2.518 1.454 4.056", "Cu 0.000 -0.004 6.107", "Cu 1.259 0.720 8.165", "Cu 2.517 1.443 10.221", "Cu 0.000 -0.013 12.280", "Cu 1.259 0.712 14.339", "Cu 2.518 1.439 16.393", "Os 3.777 2.166 18.634", "Os 6.295 3.620 20.837"]}, "with 3 layers": {"neighbours_beneath_from_the_first_layer_up": ["3 Cu at 2.68 Å, and straight above Cu at a depth of 6.37 Å", "3 Os at 2.63 Å, and straight above Cu at a depth of 4.45 Å", "3 Os at 2.62 Å, and straight above Os at a depth of 4.38 Å"], "top_layer's_other_places_over_this_one_eV": {"3 Os at 2.67 Å, and straight above Cu at a depth of 8.77 Å": 0.01}, "bader_charges_from_the_first_layer_up_e": [-0.08, 0.1, -0.07], "Hirshfeld_moments_from_the_first_layer_up_muB": [0.0, 0.0, 0.0], "top_layer's_d_band_centre_within_-10_to_8_eV_of_the_Fermi_level_eV": -2.1, "work_function_eV": 5.51, "atoms_ang": ["Cu 1.259 0.727 2.000", "Cu 2.518 1.454 4.056", "Cu -0.001 -0.005 6.107", "Cu 1.257 0.717 8.165", "Cu 2.515 1.439 10.220", "Cu -0.004 -0.019 12.278", "Cu 1.254 0.704 14.335", "Cu 2.512 1.428 16.390", "Os 3.769 2.153 18.645", "Os 6.286 3.606 20.838", "Os 7.545 4.333 23.022"]}, "with the buried layer": {"top_atoms_ang": ["Cu 0.001 -0.003 12.281", "Cu 1.260 0.723 14.329", "Os 2.519 1.448 16.556", "Cu 3.778 2.175 18.770"]}}, "run_times": ["r²SCAN+rVV10 relaxation of a bulk metal in the DFT code, 2 runs (1 to 2 atoms): 8 to 18 s each on 8 vCPUs (AMD EPYC).", "r²SCAN+rVV10 relaxation of a clean slab (8 atoms): 64 s on 16 vCPUs (AMD EPYC).", "r²SCAN+rVV10 relaxation of whole layers, with the search for lower states, in the DFT code, 8 runs (9 to 11 atoms): 213 to 592 s each on 8 vCPUs (AMD EPYC).", "r²SCAN+rVV10 relaxation of whole layers from a shifted start, with no symmetry, in the DFT code, 4 runs (9 to 11 atoms): 66 to 175 s each on 8 vCPUs (AMD EPYC).", "PBEsol relaxation of a bulk metal in the DFT code, 2 runs (1 to 2 atoms): 7 to 9 s each on 8 vCPUs (AMD EPYC).", "PBEsol relaxation of a clean slab (8 atoms): 4 s on 16 vCPUs (AMD EPYC).", "PBEsol relaxation of whole layers, with the search for lower states, in the DFT code, 4 runs (9 to 11 atoms): 97 to 168 s each on 8 vCPUs (AMD EPYC).", "PBEsol relaxation of whole layers from a shifted start, with no symmetry, in the DFT code, 4 runs (9 to 11 atoms): 44 to 83 s each on 8 vCPUs (AMD EPYC).", "rev-vdW-DF2 relaxation of a bulk metal in the DFT code, 2 runs (1 to 2 atoms): 8 to 17 s each on 8 vCPUs (AMD EPYC).", "rev-vdW-DF2 relaxation of a clean slab (8 atoms): 5 s on 16 vCPUs (AMD EPYC).", "rev-vdW-DF2 relaxation of whole layers, with the search for lower states, in the DFT code, 4 runs (9 to 11 atoms): 109 to 260 s each on 8 vCPUs (AMD EPYC).", "rev-vdW-DF2 relaxation of whole layers from a shifted start, with no symmetry, in the DFT code, 4 runs (9 to 11 atoms): 40 to 99 s each on 8 vCPUs (AMD EPYC).", "RPBE relaxation of a bulk metal in the DFT code, 2 runs (1 to 2 atoms): 6 to 9 s each on 8 vCPUs (AMD EPYC).", "RPBE relaxation of a clean slab (8 atoms): 4 s on 16 vCPUs (AMD EPYC).", "RPBE relaxation of whole layers, with the search for lower states, in the DFT code, 4 runs (9 to 11 atoms): 117 to 205 s each on 8 vCPUs (AMD EPYC).", "RPBE relaxation of whole layers from a shifted start, with no symmetry, in the DFT code, 4 runs (9 to 11 atoms): 49 to 126 s each on 8 vCPUs (AMD EPYC, Intel Xeon).", "r²SCAN+rVV10 single point of a clean slab, with the search for lower states, in the DFT code (8 atoms): 69 s on 16 vCPUs (AMD EPYC).", "r²SCAN+rVV10 states of a free atom in the DFT code (1 atoms): 363 s on 8 vCPUs (AMD EPYC).", "PBEsol single point of a clean slab, with the search for lower states, in the DFT code (8 atoms): 31 s on 16 vCPUs (AMD EPYC).", "PBEsol states of a free atom in the DFT code (1 atoms): 23 s on 8 vCPUs (AMD EPYC).", "rev-vdW-DF2 single point of a clean slab, with the search for lower states, in the DFT code (8 atoms): 34 s on 16 vCPUs (AMD EPYC).", "rev-vdW-DF2 states of a free atom in the DFT code (1 atoms): 43 s on 8 vCPUs (AMD EPYC).", "RPBE single point of a clean slab, with the search for lower states, in the DFT code (8 atoms): 32 s on 16 vCPUs (AMD EPYC).", "RPBE states of a free atom in the DFT code (1 atoms): 55 s on 8 vCPUs (AMD EPYC)."]}